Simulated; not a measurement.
{"material": "Im-3m Ta(111) on R-3m GaGeTe(0001)", "family": "metals on semiconductors and insulators", "design": {"substrate": "GaGeTe", "film": "Ta", "fit": 1}, "method": "One abrupt interface between two stoichiometric slabs in vacuum, at 0 K, with the film strained to the substrate. Indices are on the axes of each space group's standard setting. Each crystal was relaxed beforehand in r²SCAN+rVV10 in VASP. The learned potential PET-MAD ranked its faces and endings, and with D3 chose the arrangement, and but for magnetic metals and some other magnets set the film's thinning and inner displacements and each slab's far face, which DFT holds as they are. r²SCAN+rVV10 in our DFT code (PAW, 480 eV, dipole correction) relaxed up to 6 Å on each side of the interface, and the same atoms of each slab alone, for up to three pairs of endings. The values are those of the pair with the highest work of separation less the cost of its two cuts, which is the potential's less what the bare slabs gain in DFT. Band edges are those of the unstrained bulk crystals in HSE06, plus any spin–orbit shift from r²SCAN in VASP, lined up by the atoms' potentials in each slab's middle, and followed to the interface along any field there.", "check_against_measurements": {"summary": "The barriers were compared with published measurements on 249 pairs, whatever face was measured and with a pair's two barriers related by its measured gap, and were 0.45 eV off for electrons and 0.53 for holes (root mean square), with the largest misses on wide gaps. Their differences between two substrates under one metal beat predicting none, though for electrons only narrowly without the gaps of over 5 eV, but those between two metals on one substrate didn't: they were 0.44 eV off against 0.38, though 70% of those measured at 0.2 eV or more had the right sign. The works were compared with those of 62 pairs, mostly from liquid drops on ceramics or glass and then raised by 28% (the median by which the solid metals' calculated surface energies exceed their liquids' measured surface tensions), and were 0.76 J/m² too high on average, most of all on nitrides, SiC and diamond, and their differences were worse than predicting none (1.04 against 0.54 J/m²). The dipole is unchecked. Where two metals' barriers were calculated to differ by 0.65 eV or more, the measured difference was typically a third of that, so a ranking of metals is the calculation's, and may not hold in real contacts. The 25 electron barriers that were calculated at 0.6 eV or less, with 1.5 eV or more for holes, were 0.5 eV too low on average. About a fifth of the library was added after this comparison: most of its magnets, ordered alloys and semimetals, every crystal of over 24 atoms, and those with Pr, Nd or a noble gas. Eleven electron barriers with those metals, seven of them Cr's, were then 0.77 eV off, or 0.43 without Cr on BN, which was 2.2 eV too low. Three more were stopped unfinished.", "properties": {"electron barrier": {"bar": "missed, with an error in a change of substrate of 0.63 eV, against a bar of 0.40 and 1.31 for predicting no change", "least_change_taken_as_resolved": "0.65 eV"}, "hole barrier": {"bar": "missed, with an error in a change of substrate of 0.80 eV, against a bar of 0.40 and 1.71 for predicting no change", "least_change_taken_as_resolved": "0.8 eV"}}, "failed": {"a barrier's change between two metals on one substrate": "an error of 0.44 eV, against a bar of 0.40 and 0.38 for predicting no change", "work of separation": "an error in a change of 1.04 J/m², against a bar of 0.45 and 0.54 for predicting no change"}}, "known_limit": "Against measurements of liquid metals on crystals with a gap, this method's works of separation did worse than predicting no change. They are those of ideal, clean faces, and can be many times the measured ones, above all on diamond, SiC and nitrides. Our DFT code often warns that a k-mesh, which is shifted off Γ, lacks the crystal's symmetry. For 107 bulk crystals with that warning, the HSE06 gaps were within 0.1 eV of VASP's. Its effect on the slabs is untested.", "warnings": ["Spin–orbit coupling may close or invert GaGeTe's gap, which these edges don't allow for, so they may be out by a few tenths of an eV.", "Nothing tests how far the two crystals would react in time, or whether this interface could be grown. Other faces, endings or oxygen contents can give very different values."], "caution": "Some of these results are doubtful; see the notes after them.", "substrate": {"formula": "GaGeTe", "space_group": "R-3m", "lattice_lengths_A": [4.054, 4.054, 35.182], "face": "(0001)", "cells_in_the_ending": 1, "outer_planes_before_relaxing": "Te, Ga at 1.3 Å", "on_the_relaxed_bare_face": "each element's outermost atom lies at a depth of 0.0 Å for Te, 1.3 Å for Ga and 3.7 Å for Ge", "hse06_gap_eV": 0.8, "r2scan_rvv10_gap_without_spin_orbit_coupling_eV": 0.51, "spin_orbit_coupling_included": true, "bare_ionisation_energy_eV": 4.62, "bare_electron_affinity_eV": 3.82}, "film": {"formula": "Ta", "space_group": "Im-3m", "lattice_lengths_A": [3.294, 3.294, 3.294], "face": "(111)", "cells_in_the_ending": 1, "outer_planes_before_relaxing": "Ta, Ta at 1.0 Å, Ta at 1.9 Å, Ta at 2.9 Å", "note": "The lattice lengths are the unstrained crystal's, and the bare levels the strained film's.", "bare_work_function_eV": 3.97}, "fit": "3 cells of Ta(111) on 4 of GaGeTe(0001), with [11-2] along [1-210], in 56.9 Å² and 87 atoms; the film is strained by +0.5% and +0.5% in the plane and −0.4% along its normal", "values": {"electron_barrier_eV": 0.81, "hole_barrier_eV": -0.0, "work_of_separation_J_per_m2": 1.63, "shortest_distance_across_A": 2.75, "interface_dipole_eV": -0.65}, "standard_errors": {"electron_barrier_eV": 0.2, "hole_barrier_eV": 0.2, "interface_dipole_eV": 0.2}, "definitions": {"electron_barrier_eV": "The substrate's conduction edge less the Fermi level.", "hole_barrier_eV": "The Fermi level less the substrate's valence edge.", "work_of_separation_J_per_m2": "The energy to part the interface into two relaxed slabs, with the film still strained.", "shortest_distance_across_A": "The shortest distance between an atom of the substrate and one of the film.", "interface_dipole_eV": "How far joining raises the film's levels against the substrate's, from where a common vacuum level puts them.", "standard_errors": "Rough allowances for tied endings, a field in a slab, charge in r²SCAN's bands or a semimetal's gap on the k-mesh. They aren't statistical, and leave out the method's own error."}, "search": ["the learned potential PET-MAD, with D3's dispersion, relaxed 32 placings, and has a work of separation of 1.74 J/m² for this one", "GaGeTe ends, before relaxing and in one cell of its face, in Te, Ga at 1.3 Å"], "other_endings": [], "bonding": "shortest distance across 2.75 Å (Ta–Te, the film's atom first); contacts within 1.17 times their covalent radii and 0.7 Å of both atoms' shortest: Ta–Te 28.1 per nm² at 2.75–3.28 Å, Ta–Ga 1.8 per nm² at 2.94 Å", "structure": {"cell_A": [[8.108, 0.0, 0.0], [-4.054, 7.022, 0.0], [0.0, 0.0, 46.08]], "symbols": "Te Ga Ge Ge Ga Te Te Ga Ge Ge Ga Te Te Ga Ge Ge Ga Te Te Ga Ge Ge Ga Te Te Ga Ge Ge Ga Te Te Ga Ge Ge Ga Te Te Ga Ge Ge Ga Te Te Ga Ge Ge Ga Te Ta Ta Ta Ta Ta Ta Ta Ta Ta Ta Ta Ta Ta Ta Ta Ta Ta Ta Ta Ta Ta Ta Ta Ta Ta Ta Ta Ta Ta Ta Ta Ta Ta Ta Ta Ta Ta Ta Ta", "substrate_atoms": 48, "positions_from_the_learned_potential_A": [[0.01, 0.0, 6.57], [2.03, 1.17, 7.82], [2.03, 1.17, 10.25], [0.0, 2.34, 11.06], [-0.0, 2.34, 13.48], [2.03, 3.51, 14.74], [0.0, 2.34, 18.31], [-2.03, 3.51, 19.57], [2.03, 3.51, 21.99], [2.03, 1.17, 22.88], [1.54, 1.34, 25.37], [-0.38, 1.19, 27.82], [-2.02, 3.51, 6.57], [0.01, 4.68, 7.82], [0.0, 4.68, 10.25], [-2.03, 5.85, 11.06], [-2.03, 5.85, 13.48], [-0.0, 7.02, 14.74], [-2.03, 5.85, 18.31], [-4.05, 7.02, 19.57], [-0.0, 7.02, 21.99], [-0.01, 4.71, 22.8], [-0.5, 4.04, 25.09], [-2.04, 5.75, 26.65], [4.06, 0.0, 6.57], [6.09, 1.17, 7.82], [6.08, 1.17, 10.25], [4.05, 2.34, 11.06], [4.05, 2.34, 13.48], [6.08, 3.51, 14.74], [4.05, 2.34, 18.31], [2.03, 3.51, 19.57], [6.08, 3.51, 21.99], [6.09, 1.15, 22.79], [6.95, 1.61, 25.04], [4.68, 2.07, 26.6], [2.03, 3.51, 6.57], [4.06, 4.68, 7.82], [4.05, 4.68, 10.25], [2.03, 5.85, 11.06], [2.03, 5.85, 13.48], [4.05, 7.02, 14.74], [2.03, 5.85, 18.31], [-0.0, 7.02, 19.57], [4.05, 7.02, 21.99], [4.04, 4.67, 22.84], [4.05, 4.45, 25.33], [1.65, 4.17, 26.65], [2.35, 1.3, 39.51], [-0.35, 1.29, 38.77], [-3.05, 5.97, 38.04], [-1.7, 3.63, 36.93], [-0.35, 1.29, 36.03], [-3.05, 5.97, 35.08], [2.35, 1.29, 34.12], [-0.35, 1.29, 33.27], [-3.03, 5.99, 32.22], [2.38, 1.29, 31.17], [-0.37, 1.28, 30.56], [-3.05, 6.03, 29.36], [2.4, 1.3, 28.22], [-1.7, 3.64, 39.51], [3.7, 3.63, 38.77], [5.06, 1.29, 38.04], [2.35, 5.97, 36.93], [3.7, 3.63, 36.03], [5.05, 1.29, 35.08], [-1.7, 3.63, 34.12], [3.7, 3.63, 33.17], [5.03, 1.3, 32.23], [-1.71, 3.65, 31.28], [3.73, 3.66, 30.24], [5.04, 1.3, 29.38], [-1.78, 3.64, 28.59], [2.35, 5.98, 39.51], [-0.35, 5.97, 38.77], [1.0, 3.63, 38.04], [2.35, 1.29, 36.93], [-0.35, 5.97, 36.03], [1.0, 3.63, 35.08], [2.35, 5.97, 34.12], [-0.35, 5.97, 33.17], [1.01, 3.6, 32.23], [2.34, 5.95, 31.33], [-0.32, 5.95, 30.22], [0.97, 3.51, 29.37], [2.27, 5.91, 28.72]], "relaxed_positions_A": [[0.01, 0.0, 6.57], [2.03, 1.17, 7.82], [2.03, 1.17, 10.25], [0.0, 2.34, 11.06], [0.0, 2.34, 13.48], [2.03, 3.51, 14.74], [0.0, 2.34, 18.31], [-2.03, 3.51, 19.57], [2.03, 3.51, 21.99], [2.04, 1.17, 22.87], [1.54, 1.33, 25.35], [-0.46, 1.16, 27.76], [-2.02, 3.51, 6.57], [0.01, 4.68, 7.82], [0.0, 4.68, 10.25], [-2.03, 5.85, 11.06], [-2.03, 5.85, 13.48], [0.0, 7.02, 14.74], [-2.03, 5.85, 18.31], [-4.05, 7.02, 19.57], [0.0, 7.02, 21.99], [-0.01, 4.71, 22.79], [-0.5, 4.09, 25.11], [-2.07, 5.79, 26.64], [4.06, 0.0, 6.57], [6.09, 1.17, 7.82], [6.08, 1.17, 10.25], [4.05, 2.34, 11.06], [4.05, 2.34, 13.48], [6.08, 3.51, 14.74], [4.05, 2.34, 18.31], [2.03, 3.51, 19.57], [6.08, 3.51, 21.99], [6.08, 1.16, 22.78], [7.02, 1.65, 24.98], [4.6, 1.88, 26.56], [2.03, 3.51, 6.57], [4.06, 4.68, 7.82], [4.05, 4.68, 10.25], [2.03, 5.85, 11.06], [2.03, 5.85, 13.48], [4.05, 7.02, 14.74], [2.03, 5.85, 18.31], [0.0, 7.02, 19.57], [4.05, 7.02, 21.99], [4.05, 4.67, 22.81], [4.14, 4.31, 25.29], [1.71, 4.17, 26.62], [2.3, 1.28, 39.48], [-0.4, 1.28, 38.73], [-3.1, 5.96, 38.0], [-1.75, 3.62, 36.89], [-0.4, 1.28, 35.99], [-3.1, 5.96, 35.04], [2.3, 1.28, 34.09], [-0.4, 1.29, 33.23], [-3.06, 5.99, 32.2], [2.34, 1.29, 31.16], [-0.4, 1.31, 30.5], [-3.11, 6.04, 29.35], [2.31, 1.35, 28.18], [-1.76, 3.63, 39.48], [3.65, 3.62, 38.73], [5.01, 1.28, 38.0], [2.3, 5.96, 36.89], [3.65, 3.62, 35.99], [5.0, 1.28, 35.04], [-1.75, 3.62, 34.09], [3.67, 3.62, 33.14], [4.98, 1.3, 32.22], [-1.75, 3.64, 31.24], [3.68, 3.67, 30.21], [4.99, 1.31, 29.36], [-1.86, 3.65, 28.55], [2.3, 5.97, 39.48], [-0.4, 5.96, 38.73], [0.95, 3.62, 38.0], [2.3, 1.28, 36.89], [-0.4, 5.96, 35.99], [0.95, 3.62, 35.04], [2.3, 5.96, 34.09], [-0.41, 5.98, 33.14], [0.97, 3.6, 32.22], [2.32, 5.97, 31.34], [-0.37, 5.97, 30.2], [0.89, 3.53, 29.37], [2.21, 5.9, 28.73]], "largest_force_eV_per_A": 0.039}, "notes_on_the_results": {"warnings": ["The Fermi level has reached r²SCAN's own valence band, whose carriers hold it back, so the barriers are less sure. The edges are read just behind the relaxed atoms.", "A negative barrier's size isn't reliable, since the edges were corrected after the charge had settled, and the k-mesh misses the band's extremum. It means that there is little or no barrier, and that the other is about the gap.", "The joined cell has rearranged, moving an atom of Te in GaGeTe by 1.8 Å, and another search could end elsewhere."]}, "run_times": ["structure search with the learned potential PET-MAD and D3 (87 atoms): 161 s on 16 vCPUs (AMD EPYC).", "r²SCAN+rVV10 potentials and edges of a bulk crystal in our DFT code (6 atoms): 5 s on 16 vCPUs (AMD EPYC).", "HSE06 band edges of a bulk crystal in our DFT code (6 atoms): 15 s on 16 vCPUs (AMD EPYC).", "r²SCAN+rVV10 relaxation of a slab in our DFT code, 3 runs (39 to 87 atoms): 37 to 119 s each on 16 vCPUs (AMD EPYC).", "r²SCAN+rVV10 single point of a slab in our DFT code (87 atoms): 263 s on 60 vCPUs (Intel Xeon).", "r²SCAN+rVV10 single point of a slab in our DFT code, 2 runs (39 to 48 atoms): 45 to 78 s each on 16 vCPUs (AMD EPYC, Intel Xeon)."]}